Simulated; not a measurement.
{"material": "amorphous Si₇₉Al₂₁ oxynitride with 35% N", "family": "silicate, aluminate and oxynitride glasses", "design": {"Al": 21, "Mg": 0, "Sr": 0, "La": 0, "Y": 0, "Sc": 0, "Ta": 0, "Ti": 0, "nitrogen": 35}, "nominal_atomic_percent": {"Si": 30.24, "Al": 8.04, "O": 40.12, "N": 21.6}, "method": "One small cell of this glass, which a learned potential quenched from the melt. r²SCAN in the DFT code relaxed the atoms without spin, in a cell whose volume the potential had set, and HSE06 was run on the result. A gap lies between a cell's highest filled and lowest empty levels at Γ, so tail and defect states count. The formation energy is from the elements' crystals and O₂ and N₂ molecules, with no correction. The quench is many orders of magnitude faster than any real melt's, and the glass has no hydrogen or pores, so a deposited film may be denser or lighter. This composition may crystallise, unmix or lose nitrogen when it is really melted.", "check_against_measurements": "None of these values has been checked against measurements.", "atoms_in_the_cell": {"Al": 7, "N": 17, "O": 33, "Si": 24}, "shows_crystalline_order": false, "formation_energy_ev_per_atom": -2.215, "r2scan_gap_ev": 3.051, "hse06_gap_ev": 3.959, "relaxation": {"converged": true, "steps": 6, "energy_change_ev": -0.124, "largest_force_left_ev_per_angstrom": 0.028}, "structure_from_the_learned_potential": {"cubic_cell_side_angstrom": 10.029, "positions_angstrom": {"Al": [[2.841, 3.285, 0.275], [1.525, 9.822, 3.461], [0.071, 7.267, 2.574], [7.471, 8.884, 8.187], [8.504, 4.946, 5.014], [4.262, 0.434, 3.389], [2.534, 8.101, 7.874]], "N": [[1.545, 5.56, 5.794], [0.939, 1.115, 6.735], [1.864, 9.156, 9.35], [5.46, 9.393, 2.322], [7.736, 7.451, 7.047], [9.499, 2.996, 2.331], [1.055, 3.416, 0.53], [4.878, 9.392, 4.789], [6.032, 3.848, 0.485], [2.092, 3.874, 3.338], [6.957, 4.468, 4.058], [6.487, 9.984, 7.059], [9.291, 6.744, 4.746], [4.433, 0.146, 9.888], [9.89, 3.279, 5.071], [1.268, 8.248, 6.545], [3.888, 0.853, 6.992]], "O": [[2.665, 0.722, 4.498], [3.437, 7.614, 0.575], [9.405, 9.341, 8.459], [2.702, 9.757, 2.09], [6.193, 2.563, 5.971], [4.586, 4.749, 2.922], [0.031, 0.8, 0.535], [3.118, 4.97, 0.586], [7.689, 1.86, 4.019], [6.641, 6.081, 1.658], [3.435, 2.605, 8.858], [4.898, 2.331, 3.742], [9.076, 9.371, 5.842], [8.477, 1.955, 7.135], [9.982, 8.322, 1.177], [5.122, 6.125, 9.355], [9.949, 6.17, 8.069], [6.917, 8.923, 9.838], [1.234, 8.022, 3.797], [4.169, 8.288, 7.292], [0.372, 5.637, 2.248], [0.727, 3.738, 7.605], [7.411, 8.495, 4.211], [6.068, 1.993, 8.53], [2.492, 6.22, 8.369], [6.691, 1.24, 0.941], [8.46, 2.665, 9.746], [7.654, 5.801, 9.226], [8.173, 4.8, 6.72], [3.547, 2.434, 1.656], [2.564, 3.001, 5.785], [5.523, 6.892, 3.807], [0.08, 0.716, 3.644]], "Si": [[9.949, 2.55, 6.752], [5.942, 9.829, 0.749], [1.186, 5.332, 7.52], [9.29, 2.1, 3.73], [9.744, 2.393, 0.699], [4.894, 9.512, 6.474], [0.904, 7.136, 5.279], [2.545, 1.386, 6.062], [3.744, 3.401, 2.906], [8.253, 7.987, 5.495], [3.114, 9.232, 0.517], [6.852, 2.556, 0.025], [0.816, 4.095, 2.09], [1.564, 3.997, 4.953], [6.379, 5.412, 0.153], [6.435, 2.849, 4.384], [4.346, 1.331, 8.608], [6.001, 5.529, 3.067], [6.884, 1.596, 7.061], [0.284, 9.347, 9.955], [3.584, 6.211, 9.783], [5.85, 8.489, 3.735], [0.232, 9.563, 6.921], [8.313, 6.018, 7.77]]}}, "structure_relaxed_by_dft": {"cubic_cell_side_angstrom": 10.029, "positions_angstrom": {"Al": [[2.834, 3.279, 0.268], [1.527, 9.835, 3.429], [0.058, 7.256, 2.586], [7.424, 8.839, 8.204], [8.501, 4.947, 5.015], [4.295, 0.436, 3.427], [2.55, 8.1, 7.869]], "N": [[1.515, 5.569, 5.79], [0.935, 1.131, 6.733], [1.868, 9.161, 9.334], [5.472, 9.401, 2.333], [7.734, 7.44, 7.036], [9.48, 2.986, 2.327], [1.052, 3.408, 0.529], [4.865, 9.362, 4.805], [6.04, 3.853, 0.442], [2.09, 3.85, 3.336], [6.964, 4.465, 4.038], [6.48, 9.962, 7.062], [9.276, 6.769, 4.725], [4.445, 0.134, 9.881], [9.891, 3.284, 5.057], [1.277, 8.266, 6.545], [3.882, 0.831, 6.993]], "O": [[2.664, 0.729, 4.494], [3.448, 7.608, 0.558], [9.409, 9.33, 8.467], [2.687, 9.752, 2.059], [6.189, 2.549, 5.966], [4.57, 4.772, 2.929], [0.039, 0.791, 0.553], [3.116, 4.967, 0.585], [7.693, 1.845, 4.043], [6.603, 6.094, 1.647], [3.414, 2.572, 8.861], [4.91, 2.347, 3.733], [9.078, 9.393, 5.858], [8.473, 1.964, 7.138], [9.986, 8.313, 1.185], [5.132, 6.138, 9.34], [9.95, 6.188, 8.078], [6.901, 8.894, 9.854], [1.241, 8.024, 3.795], [4.191, 8.271, 7.322], [0.345, 5.614, 2.296], [0.717, 3.76, 7.592], [7.403, 8.545, 4.233], [6.061, 1.978, 8.524], [2.489, 6.222, 8.366], [6.715, 1.235, 0.927], [8.47, 2.665, 9.742], [7.673, 5.806, 9.233], [8.207, 4.801, 6.718], [3.559, 2.45, 1.65], [2.572, 3.014, 5.792], [5.566, 6.891, 3.832], [0.082, 0.716, 3.642]], "Si": [[9.94, 2.574, 6.739], [5.95, 9.832, 0.759], [1.179, 5.357, 7.525], [9.286, 2.096, 3.727], [9.738, 2.382, 0.701], [4.884, 9.492, 6.483], [0.898, 7.157, 5.272], [2.554, 1.394, 6.063], [3.756, 3.412, 2.896], [8.246, 8.019, 5.499], [3.122, 9.227, 0.5], [6.863, 2.557, 0.017], [0.806, 4.08, 2.092], [1.571, 4.001, 4.946], [6.379, 5.418, 0.139], [6.446, 2.857, 4.385], [4.35, 1.324, 8.605], [5.994, 5.535, 3.062], [6.875, 1.577, 7.059], [0.29, 9.344, 9.966], [3.595, 6.2, 9.786], [5.851, 8.49, 3.739], [0.224, 9.572, 6.944], [8.315, 6.014, 7.773]]}}, "run_times": ["a learned potential's quench at 7 K/ps in LAMMPS, 4 melts to a run, 4 runs (397 to 400 atoms): 3,729 to 4,117 s each on 4 vCPUs (Intel Xeon).", "a learned potential's quench of 6 small cells in LAMMPS (81 atoms): 220 s on 4 vCPUs (Intel Xeon).", "r²SCAN relaxation, 6 runs (81 atoms): 16 to 30 s each on 16 vCPUs (AMD EPYC).", "r²SCAN single point, 6 runs (81 atoms): 6 to 14 s each on 16 vCPUs (AMD EPYC, Intel Xeon).", "HSE06 single point, 6 runs (81 atoms): 16 to 32 s each on 16 vCPUs (AMD EPYC, Intel Xeon)."]}